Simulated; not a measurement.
{"property": "migration barrier, by several methods", "host": "YF3", "host_structure": "orthorhombic", "defect": "vacancy of F", "charge": 1, "unpaired_electrons": 0, "definition": "One hop of an atom of F into the fully charged vacancy, over the third shortest distance between two sites of that element (in r²SCAN's perfect crystal, 2.58 Å), counted from the lower of its two ends. It had one elastic band, and no other path or form was sought, so it needn't be the barrier to long-range diffusion. That charge needn't be the stable one.", "in_every_method": "The structures are r²SCAN's, in fixed supercells on the host's r²SCAN lattice, and the other methods' values are at those. A method shares the doubts of those that it builds on. There is no zero-point, thermal or spin–orbit term, and the two functionals have no added dispersion term. The supercells have no spin polarisation. A charged cell has a uniform background, and no correction, which would nearly cancel in a barrier.", "check_against_measurements": "The measured barriers were in cubic halides, LiH, MgO and SrTiO₃, and all but one were under 1 eV, so they say little of other oxides, nitrides or higher charges, whose errors may be several times as large.", "methods": [{"method": "r²SCAN", "program": "dft", "how": "Plane-wave PAW DFT at 520 eV, in 256 sites. The structures were relaxed with Γ alone, and the value is from single points with one mean-value k-point.", "known_error": "It missed 18 measured barriers of vacancies in simple salts and oxides by 0.10 eV on average (at worst 0.34 too low).", "barrier_eV": 0.29, "energies_of_the_band's_images_as_relaxed_eV": [0.0, 0.09, 0.23, 0.29, 0.24, 0.15, 0.09]}, {"method": "HSE06", "program": "dft", "how": "r²SCAN's value, plus the change from r²SCAN to HSE06 in self-consistent single points, in 64 sites at 520 eV with 2×2×2 k-points.", "known_error": "It missed 18 measured barriers of vacancies in simple salts and oxides by 0.12 eV on average (at worst 0.38 too low).", "barrier_eV": 0.25}, {"method": "RPA+ on r²SCAN's orbitals", "program": "dft", "how": "r²SCAN's value, plus the change from r²SCAN to exact exchange with random-phase correlation and a local short-range correction, evaluated once on r²SCAN's orbitals. That is for the whole cell of 64 sites at 500 eV, without the cores' correlation, at the one k-point (½, ½, 0).", "known_error": "It missed 18 measured barriers of vacancies in simple salts and oxides by 0.09 eV on average (at worst 0.33 too low). Another k-point moved its change by up to 0.24 eV in a test with a small gap, and by 0.03 or less in four others.", "barrier_eV": 0.32, "each_run_with_its_scf": ["7.9 minutes on 32 vCPUs, with 13 GiB", "6.9 minutes on 32 vCPUs, with 13 GiB"]}, {"method": "RPA+ on HSE06's orbitals", "program": "dft", "how": "HSE06's value, plus the change from HSE06 to exact exchange with random-phase correlation and a local short-range correction, evaluated once on HSE06's orbitals. That is for the whole cell of 64 sites at 500 eV, without the cores' correlation, at the one k-point (½, ½, 0).", "known_error": "It missed 18 measured barriers of vacancies in simple salts and oxides by 0.09 eV on average (at worst 0.34 too low). Other k-points moved its change by up to 0.05 eV in five hops in Si and Ge.", "barrier_eV": 0.31, "each_run_with_its_scf": ["10.4 minutes on 32 vCPUs, with 19 GiB", "10.8 minutes on 32 vCPUs, with 19 GiB"]}, {"method": "CCSD(T) embedded in RPA+", "program": "dft", "how": "The value in RPA+ on HSE06's orbitals, plus the change when coupled cluster with singles, doubles and perturbative triples replaces it for 64 electrons on and around 5 F and 3 Y, in the same cell and at the same k-point. It keeps about 8 to 11 virtual natural orbitals for each occupied one, with an MP2 correction for more. The rest of the crystal stays in RPA+.", "known_error": "It missed 18 measured barriers of vacancies in simple salts and oxides by 0.09 eV on average (at worst 0.34 too low). A larger region or more virtual orbitals moved it by up to 0.03 eV in five simple closed-shell hops.", "barrier_eV": 0.29, "each_run_with_its_scf_and_rpa": ["31.0 minutes on 32 vCPUs, with 39 GiB", "33.1 minutes on 32 vCPUs, with 38 GiB"]}], "warnings_in_those_runs": {"correlation_precision": "With these settings, the correlated method runs partly below double precision."}, "structures": {"about": "r²SCAN's places in the smaller cell, in Å, of the atoms near the change, at the minimum and then at the saddle, where like atoms are paired by nearness. A star marks CCSD(T)'s region.", "unit_cell_ang": [[0.0, 0.0, 4.377], [6.374, 0.0, 0.0], [0.0, 6.862, 0.0]], "supercell_ang": [[6.374, 6.862, 0.0], [-6.374, 6.862, 0.0], [-6.374, 0.0, 8.754]], "atoms": ["F* 0.00 0.00 0.00 → -0.33 0.72 0.92", "Y* 1.10 -0.23 2.15 → 1.11 -0.20 2.28", "Y* -2.26 -0.21 0.41 → -2.30 -0.18 0.50", "F* -0.91 -1.28 1.92 → -0.85 -1.45 1.85", "Y* 1.01 -0.14 -2.23 → 1.05 -0.13 -2.40", "F* -1.90 1.97 -0.13 → -2.05 2.01 -0.29", "F* 0.28 3.26 0.62 → 0.26 3.32 0.59", "F* 2.33 1.13 0.77 → 2.33 1.13 0.80", "F 0.93 1.92 2.82 → 1.06 1.99 2.92", "F 1.24 1.99 -1.45 → 1.21 1.91 -1.40", "F 2.33 -1.43 0.72 → 2.25 -1.39 0.74", "F -0.90 1.14 -2.44 → -0.89 1.10 -2.41", "F 1.21 -2.27 -1.43 → 1.18 -2.18 -1.41", "F -0.90 -1.39 -2.43 → -0.89 -1.37 -2.42", "F -1.98 -2.32 -0.29 → -2.01 -2.28 -0.31", "Y -0.69 3.45 2.70 → -0.67 3.40 2.66"]}, "run_times": ["r²SCAN relaxation of the crystal, in the DFT code (16 atoms): 24 s on 16 vCPUs (AMD EPYC).", "r²SCAN relaxation, in the DFT code, 4 runs (63 to 255 atoms): 11 to 51 s each on 16 vCPUs (AMD EPYC).", "r²SCAN elastic band, in the DFT code, 2 runs (63 to 255 atoms): 28 to 114 s each on 32 vCPUs (AMD EPYC).", "r²SCAN single point, in the DFT code, 4 runs (63 to 255 atoms): 15 to 61 s each on 16 vCPUs (AMD EPYC).", "HSE06 single point, in the DFT code, 2 runs (63 atoms): 59 to 62 s each on 16 vCPUs (AMD EPYC).", "RPA+ single point on r²SCAN's orbitals, in the DFT code, 2 runs (63 atoms): 415 to 477 s each on 32 vCPUs (AMD EPYC).", "RPA+ single point on HSE06's orbitals, in the DFT code, 2 runs (63 atoms): 625 to 651 s each on 32 vCPUs (AMD EPYC).", "CCSD(T) within RPA+ single point on HSE06's orbitals, in the DFT code, 2 runs (63 atoms): 1,863 to 1,991 s each on 32 vCPUs (AMD EPYC)."]}